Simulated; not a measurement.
{"formula": "Na3Ca2SbO6", "space_group": "Fddd", "property": "orbital make-up of the electronic states", "method": {"name": "r²SCAN, with Löwdin's projections of the states", "program": "our DFT code", "known_error": "In our tests on 61 crystals, our DFT code and VASP agreed within 0.05 eV on a centre and 1 point on a share nine times in ten, but another choice of orbitals often changes a share by 10 to 60% of itself, and typically moves a centre by 0.1 eV, or by 0.3 for an early metal's d and 0.7 for a metal's p."}, "notes": ["Our DFT code projects the states on free atoms' orbitals, made orthogonal by Löwdin's method, and our own script averages over energy, so counts and shares are approximate.", "A shell's centre is the mean energy of the middle 80% of its filled states, over all its element's atoms, and its marks are the means around their 10% and 90% points. Its count includes its share of the bonds, so a formally empty shell has one too.", "What a shell has below the lowest energy that is counted, as in the 2s bands of N, O and F, is left out, so its count can be short.", "Energies are from the valence-band top, and states are counted down to −12 eV, or −17 for Sb 5s. A shell may have gaps between its marks, so its centre is a mean and needn't be a level. Weight in a distant band can pull a mark far out, and the centre too.", "The shares of the highest filled and the lowest empty state are means over any states that are degenerate with them. Those within 0.3 eV can differ, since a flatter band nearby can outweigh that state.", "The empty d shell of Ca is projected on for the shares, and not for the counts.", "The d shell of Ca is wide enough to take in part of the neighbours' states, so its weight in the filled states can be too high.", "These states are calculated without spin–orbit coupling, which would split Sb 5p.", "The remaining notes are on the crystal's structure and ground state.", "The gap in r²SCAN is typically 20 to 30% too narrow, by our tests."], "caution": "Some of these results are doubtful; see the notes after them.", "structure": {"origin_choice": 2, "cell": {"a": 6.603, "b": 9.487, "c": 19.638}, "sites": [["Na", "8a", 0.125, 0.125, 0.125], ["Na", "16g", 0.125, 0.125, 0.2886], ["Ca", "16g", 0.125, 0.125, 0.4555], ["Sb", "8b", 0.125, 0.125, 0.625], ["O", "16f", 0.125, 0.4124, 0.125], ["O", "32h", 0.0916, 0.3726, 0.8013]], "relaxed_in": "r²SCAN", "starting_structure": "a guess, made by putting other elements into another crystal's structure, and relaxing or resizing it with learned potentials"}, "values": {"filled_shells": {"Sb 5s": {"electrons_per_atom": 0.7, "centre_eV": -6.83, "lower_mark_eV": -6.9, "upper_mark_eV": -6.8}, "Sb 5p": {"electrons_per_atom": 1.1, "centre_eV": -3.53, "lower_mark_eV": -3.6, "upper_mark_eV": -3.4}, "O 2p": {"electrons_per_atom": 5.3, "centre_eV": -1.3, "lower_mark_eV": -3.6, "upper_mark_eV": -0.3}}, "shares_within_0.3_eV_of_the_valence_band_top_percent": {"O 2p": 96, "Ca 3d": 2, "the rest": 2}, "shares_within_0.3_eV_of_the_conduction_band_bottom_percent": {"O 2p": 18, "Sb 5s": 15, "Ca 3d": 7, "the rest": 61}, "shares_of_the_highest_filled_state_percent": {"O 2p": 98, "the rest": 2}, "shares_of_the_lowest_empty_state_percent": {"O 2p": 15, "Sb 5s": 14, "Ca 3d": 6, "the rest": 65}}, "ground_state": {"method": "r²SCAN", "program": "our DFT code", "energy_above_hull_meV_per_atom": 0, "magnetic_order": "none"}, "notes_on_the_results": {"notes": ["The rest of the states lies in shells that aren't named, such as most elements' outer s, or in no orbital, as between the atoms. At the conduction-band bottom it is so large that the named shells are a poor description. Most metals' empty p shells aren't projected on, so their neighbours' counts and shares take in part of that weight.", "The remaining notes are on the crystal's structure and ground state.", "Learned potentials relaxed some other structures of this formula and put them higher, and DFT didn't calculate them, so one may still be lower."]}, "run_times": {"this_property": ["Our DFT code, r²SCAN single point with density of states, 2 runs (24 atoms, 5×5×5 k-mesh, 11×11×11 k-mesh for the density of states): 31 to 55 s each on 16 vCPUs (AMD EPYC).", "Of these, the runs added for the analysis of the shells (methods run: r²SCAN) used 8.3 vCPU-minutes.", "Of these, the runs added for the analysis of the band edges (methods run: r²SCAN) used 15 vCPU-minutes.", "A calculation may also rest on runs that weren't added for it."]}}